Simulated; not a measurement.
{"material": "I4/mcm TlSe(110) on Fd-3m Si(100)", "family": "junctions of semiconductors and insulators", "design": {"substrate": "Si", "film": "TlSe", "fit": 1}, "method": "One abrupt interface between two stoichiometric slabs in vacuum, at 0 K, with the film strained to the substrate. Indices are on the axes of each space group's standard setting. Each crystal was relaxed beforehand in r²SCAN+rVV10 in VASP. The learned potential PET-MAD ranked its faces and endings, and with D3 chose the arrangement, and but for magnetic metals and some other magnets set the film's thinning and inner displacements and each slab's far face, which DFT holds as they are. r²SCAN+rVV10 in our DFT code (PAW, 480 eV, dipole correction) relaxed up to 6 Å on each side of the interface, and the same atoms of each slab alone, for up to three pairs of endings. The values are those of the pair with the highest work of separation less the cost of its two cuts, which is the potential's less what the bare slabs gain in DFT. Band edges are those of the unstrained bulk crystals in HSE06, plus any spin–orbit shift from r²SCAN in VASP, lined up by the atoms' potentials in each slab's middle, and followed to the interface along any field there.", "check_against_measurements": {"summary": "The valence offsets were compared with published measurements on 103 pairs, whatever face was measured, and the conduction offsets on 40, many of them derived from measured gaps. They were 0.91 and 0.93 eV off (root mean square). Half of the valence offsets were within 0.38 eV, but 19 missed by over 1 eV, and the worst by 3.9 eV. Sorted afterwards, those with a face that is said to be made neutral by a partly filled plane, or with a warning of a field, did no better than predicting no change, and those with a gap of over 6 eV were about 1.2 eV off. The work and the dipole are unchecked. About a fifth of the library was added after this comparison: most of its magnets, ordered alloys and semimetals, every crystal of over 24 atoms, and those with Pr, Nd or a noble gas.", "properties": {"valence offset": {"bar": "missed, with a mean error in a change of 0.92 eV, against a bar of 0.35 and 1.76 for predicting no change", "least_change_taken_as_resolved": "0.95 eV"}, "conduction offset": {"bar": "missed, with a mean error in a change of 0.70 eV, against a bar of 0.35 and 1.42 for predicting no change", "least_change_taken_as_resolved": "0.95 eV"}}}, "known_limit": "Our DFT code often warns that a k-mesh, which is shifted off Γ, lacks the crystal's symmetry. For 107 bulk crystals with that warning, the HSE06 gaps were within 0.1 eV of VASP's. Its effect on the slabs is untested.", "warnings": ["Spin–orbit coupling may close or invert TlSe's gap, which these edges don't allow for, so they may be out by a few tenths of an eV.", "Nothing tests how far the two crystals would react in time, or whether this interface could be grown. Other faces, endings or oxygen contents can give very different values."], "caution": "Some of these results are doubtful; see the notes after them.", "substrate": {"formula": "Si", "space_group": "Fd-3m", "lattice_lengths_A": [5.431, 5.431, 5.431], "face": "(100)", "cells_in_the_ending": 1, "outer_planes_before_relaxing": "Si, Si at 1.4 Å, Si at 2.7 Å", "hse06_gap_eV": 1.12, "r2scan_rvv10_gap_without_spin_orbit_coupling_eV": 0.72, "spin_orbit_coupling_included": false, "bare_ionisation_energy_eV": 5.28, "bare_electron_affinity_eV": 4.17}, "film": {"formula": "TlSe", "space_group": "I4/mcm", "lattice_lengths_A": [8.043, 8.043, 7.039], "face": "(110)", "cells_in_the_ending": 1, "outer_planes_before_relaxing": "Tl, Se at 0.8 Å, Tl₂Se₂ at 2.8 Å (the cut goes through a plane of Tl₂, and leaves it partly filled, with Tl)", "on_the_relaxed_bare_face": "each element's outermost atom lies at a depth of 0.0 Å for Tl and 0.5 Å for Se", "note": "The lattice lengths are the unstrained crystal's, and the bare levels the strained film's.", "hse06_gap_eV": 0.52, "r2scan_rvv10_gap_without_spin_orbit_coupling_eV": 0.17, "spin_orbit_coupling_included": true, "bare_ionisation_energy_eV": 4.42, "bare_electron_affinity_eV": 3.9}, "fit": "3 cells of TlSe(110) on 8 of Si(100), with [1-10] along [010], in 118.0 Å² and 248 atoms; the film is strained by +2.9% and −4.5% in the plane and +0.9% along its normal", "values": {"valence_offset_eV": 0.35, "conduction_offset_eV": -0.24, "work_of_separation_J_per_m2": 1.18, "shortest_distance_across_A": 2.27, "interface_dipole_eV": -0.51, "alignment": "straddling (type I), with the lower conduction edge in TlSe and the higher valence edge in TlSe"}, "standard_errors": {}, "definitions": {"valence_offset_eV": "The film's valence edge less the substrate's.", "conduction_offset_eV": "The film's conduction edge less the substrate's.", "work_of_separation_J_per_m2": "The energy to part the interface into two relaxed slabs, with the film still strained.", "shortest_distance_across_A": "The shortest distance between an atom of the substrate and one of the film.", "interface_dipole_eV": "How far joining raises the film's levels against the substrate's, from where a common vacuum level puts them."}, "search": ["the learned potential PET-MAD, with D3's dispersion, relaxed 32 placings, and has a work of separation of 1.13 J/m² for this one", "Si ends, before relaxing and in one cell of its face, in Si, Si at 1.4 Å, Si at 2.7 Å", "TlSe ends, before relaxing and in one cell of its face, in Tl, Se at 0.8 Å, Tl₂Se₂ at 2.8 Å (the cut goes through a plane of Tl₂, and leaves it partly filled, with Tl)", "the far face of Si, away from the interface, is capped with hydrogen, which the count of atoms includes"], "other_endings": [], "bonding": "shortest distance across 2.27 Å (Se–Si, the film's atom first); contacts within 1.17 times their covalent radii and 0.7 Å of both atoms' shortest: Se–Si 4.2 per nm² at 2.27–2.31 Å, Tl–Si 2.5 per nm² at 2.58–2.70 Å", "structure": {"cell_A": [[-7.681, 7.681, 0.0], [-3.84, -11.521, 0.0], [0.0, 0.0, 60.48]], "symbols": "Si Si Si Si Si Si Si Si Si Si Si Si Si Si Si Si Si H H Si Si Si Si Si Si Si Si Si Si Si Si Si Si Si Si Si H H Si Si Si Si Si Si Si Si Si Si Si Si Si Si Si Si Si H H Si Si Si Si Si Si Si Si Si Si Si Si Si Si Si Si Si H H Si Si Si Si Si Si Si Si Si Si Si Si Si Si Si Si Si H H Si Si Si Si Si Si Si Si Si Si Si Si Si Si Si Si Si H H Si Si Si Si Si Si Si Si Si Si Si Si Si Si Si Si Si H H Si Si Si Si Si Si Si Si Si Si Si Si Si Si Si Si Si H H Tl Se Tl Tl Se Se Se Tl Tl Se Tl Tl Se Se Se Tl Tl Se Tl Tl Se Se Se Tl Tl Se Tl Tl Se Se Se Tl Tl Se Tl Tl Se Se Se Tl Tl Se Tl Tl Se Se Se Tl Tl Se Tl Tl Se Se Se Tl Tl Se Tl Tl Se Se Se Tl Tl Se Tl Tl Se Se Se Tl Tl Se Tl Tl Se Se Se Tl Tl Se Tl Tl Se Se Se Tl Tl Se Tl Tl Se Se Se Tl", "substrate_atoms": 152, "positions_from_the_learned_potential_A": [[-5.76, -1.62, 8.13], [-7.68, -1.94, 9.42], [-7.68, -3.86, 10.78], [-5.76, -3.84, 12.14], [-5.76, -1.92, 13.49], [-7.68, -1.92, 14.85], [-7.68, -3.84, 16.21], [-5.76, -3.84, 17.56], [-5.76, -1.92, 18.92], [-7.68, -1.92, 20.28], [-7.68, -3.84, 21.64], [-5.76, -3.84, 22.99], [-5.76, -1.92, 24.35], [-7.68, -1.89, 25.74], [-7.68, -3.88, 27.02], [-5.8, -3.81, 28.45], [-6.52, -1.93, 29.72], [-5.77, -0.15, 7.91], [-5.76, -2.18, 6.76], [-5.76, 2.22, 8.13], [-7.68, 1.9, 9.42], [-7.68, -0.02, 10.78], [-5.76, 0.0, 12.14], [-5.76, 1.92, 13.49], [-7.68, 1.92, 14.85], [-7.68, 0.0, 16.21], [-5.76, 0.0, 17.56], [-5.76, 1.92, 18.92], [-7.68, 1.92, 20.28], [-7.68, 0.0, 21.64], [-5.76, 0.0, 22.99], [-5.76, 1.92, 24.35], [-7.68, 1.94, 25.69], [-7.7, 0.09, 27.1], [-5.76, -0.09, 28.45], [-4.98, 1.91, 29.39], [-5.77, 3.69, 7.91], [-5.76, 1.66, 6.76], [-9.6, -5.46, 8.13], [-7.68, 5.74, 9.42], [-7.68, 3.82, 10.78], [-5.76, 3.84, 12.14], [-5.76, 5.76, 13.49], [-7.68, 5.76, 14.85], [-7.68, 3.84, 16.21], [-5.76, 3.84, 17.56], [-9.6, -5.76, 18.92], [-7.68, 5.76, 20.28], [-7.68, 3.84, 21.64], [-5.76, 3.84, 22.99], [-5.76, 5.76, 24.35], [-7.69, 5.74, 25.77], [-7.73, 3.77, 27.14], [-5.74, 3.89, 28.42], [-6.34, 5.84, 29.62], [-9.61, -3.99, 7.91], [-5.76, 5.5, 6.76], [-1.92, -5.46, 8.13], [-3.84, -5.79, 9.42], [-3.84, -7.7, 10.78], [-9.6, 0.0, 12.14], [-1.92, -5.76, 13.49], [-3.84, -5.76, 14.85], [-3.84, -7.68, 16.21], [-9.6, 0.0, 17.56], [-9.6, 1.92, 18.92], [-3.84, -5.76, 20.28], [-3.84, -7.68, 21.64], [-9.6, 0.0, 22.99], [-1.92, -5.76, 24.35], [-3.83, -5.75, 25.77], [-3.82, -7.77, 27.04], [-9.63, -0.01, 28.48], [-2.8, -5.84, 29.76], [-1.93, -3.99, 7.91], [-9.6, 1.66, 6.76], [-1.92, -1.62, 8.13], [-3.84, -1.94, 9.42], [-3.84, -3.86, 10.78], [-1.92, -3.84, 12.14], [-1.92, -1.92, 13.49], [-3.84, -1.92, 14.85], [-3.84, -3.84, 16.21], [-1.92, -3.84, 17.56], [-1.92, -1.92, 18.92], [-3.84, -1.92, 20.28], [-3.84, -3.84, 21.64], [-1.92, -3.84, 22.99], [-1.92, -1.92, 24.35], [-3.83, -1.97, 25.67], [-3.8, -3.77, 27.16], [-1.92, -3.86, 28.65], [-1.11, -1.93, 29.83], [-1.93, -0.15, 7.91], [-1.92, -2.18, 6.76], [-5.76, -9.3, 8.13], [-3.84, 1.9, 9.42], [-3.84, -0.02, 10.78], [-1.92, 0.0, 12.14], [-1.92, 1.92, 13.49], [-3.84, 1.92, 14.85], [-3.84, 0.0, 16.21], [-1.92, 0.0, 17.56], [-5.76, -9.6, 18.92], [-3.84, 1.92, 20.28], [-3.84, 0.0, 21.64], [-1.92, 0.0, 22.99], [-1.92, 1.92, 24.35], [-3.85, 1.88, 25.76], [-3.82, -0.14, 27.08], [-1.89, -0.11, 28.48], [-2.62, 1.9, 29.45], [-5.77, -7.83, 7.91], [-1.92, 1.66, 6.76], [-5.76, -5.46, 8.13], [-7.68, -5.79, 9.42], [-3.84, 3.82, 10.78], [-5.76, -7.68, 12.14], [-5.76, -5.76, 13.49], [-7.68, -5.76, 14.85], [-3.84, 3.84, 16.21], [-5.76, -7.68, 17.56], [-5.76, -5.76, 18.92], [-7.68, -5.76, 20.28], [-7.68, -7.68, 21.64], [-5.76, -7.68, 22.99], [-5.76, -5.76, 24.35], [-7.68, -5.74, 25.63], [-7.71, -7.6, 26.99], [-5.78, -7.69, 28.31], [-5.19, -5.79, 29.52], [-5.77, -3.99, 7.91], [-5.76, -6.02, 6.76], [-9.6, -1.62, 8.13], [-3.84, -9.63, 9.42], [-7.68, 7.66, 10.78], [-9.6, -3.84, 12.14], [-9.6, -1.92, 13.49], [-3.84, -9.6, 14.85], [0.0, 0.0, 16.21], [-9.6, -3.84, 17.56], [-9.6, -1.92, 18.92], [-3.84, -9.6, 20.28], [-11.52, -3.84, 21.64], [-9.6, -3.84, 22.99], [-9.6, -1.92, 24.35], [-3.85, -9.61, 25.64], [-3.87, -11.44, 27.04], [-9.6, -3.79, 28.34], [-8.95, -1.93, 29.67], [-9.61, -0.15, 7.91], [-9.6, -2.18, 6.76], [-10.29, -1.85, 53.72], [-7.18, -2.64, 53.19], [-6.07, -1.2, 51.21], [-1.92, -5.27, 51.17], [-4.64, -4.94, 51.15], [-9.74, -0.25, 51.1], [-7.19, -2.59, 49.15], [-7.82, 0.62, 48.25], [-10.38, -1.94, 48.24], [-3.34, -6.43, 47.41], [-2.06, -5.16, 45.38], [-5.9, -1.3, 45.37], [-8.6, -1.18, 45.38], [-5.77, -3.99, 45.37], [-3.34, -6.42, 43.35], [-10.38, -1.94, 42.51], [-7.82, 0.62, 42.5], [-7.18, -2.59, 41.67], [-5.9, -1.32, 39.64], [-2.06, -5.14, 39.63], [-4.76, -5.02, 39.63], [-9.61, -0.15, 39.63], [-7.18, -2.58, 37.61], [-7.59, 0.58, 36.17], [-10.39, -1.73, 37.05], [-3.08, -6.34, 36.17], [-2.29, -4.01, 34.2], [-5.9, -1.75, 32.35], [-8.55, -1.22, 33.51], [-5.71, -4.13, 33.82], [-2.65, -6.23, 32.02], [-7.42, 1.18, 31.56], [-5.17, 3.27, 53.72], [-5.9, -9.04, 53.19], [-4.79, -7.6, 51.21], [-8.32, -3.99, 51.17], [-11.04, -3.66, 51.15], [-8.46, -6.65, 51.1], [-5.91, -8.99, 49.15], [-6.54, -5.78, 48.25], [-5.26, 3.18, 48.24], [-9.74, -5.15, 47.41], [-8.47, -3.88, 45.38], [-4.62, -7.7, 45.37], [-7.32, -7.58, 45.38], [-4.49, -10.39, 45.37], [-9.74, -5.14, 43.35], [-5.26, 3.18, 42.51], [-6.54, -5.78, 42.5], [-5.9, -8.99, 41.67], [-4.62, -7.72, 39.64], [-8.46, -3.86, 39.63], [-11.16, -3.74, 39.63], [-8.33, -6.55, 39.63], [-5.9, -8.98, 37.61], [-6.35, -5.86, 36.95], [-5.34, 3.27, 36.82], [-9.84, -5.25, 35.76], [-8.12, -3.4, 34.91], [-4.17, -7.62, 34.22], [-6.94, -7.42, 34.16], [-4.2, -10.32, 34.1], [-9.17, -5.08, 31.6], [-6.4, -6.01, 31.87], [-3.89, -3.13, 53.72], [-8.46, 3.76, 53.19], [-7.35, 5.2, 51.21], [-3.2, 1.13, 51.17], [-5.92, 1.46, 51.15], [-3.34, -1.53, 51.1], [-8.47, 3.81, 49.15], [-1.42, -0.66, 48.25], [-3.98, -3.22, 48.24], [-4.62, -0.03, 47.41], [-3.34, 1.24, 45.38], [-7.18, 5.1, 45.37], [-2.2, -2.46, 45.38], [-7.05, 2.41, 45.37], [-4.62, -0.02, 43.35], [-3.98, -3.22, 42.51], [-1.42, -0.66, 42.5], [-8.46, 3.81, 41.67], [-7.19, 5.08, 39.64], [-3.34, 1.26, 39.63], [-6.04, 1.38, 39.63], [-3.21, -1.43, 39.63], [-8.46, 3.82, 37.61], [-1.28, -0.67, 36.91], [-4.03, -3.14, 36.95], [-4.61, -0.71, 34.61], [-3.07, 1.34, 34.18], [-7.0, 5.31, 33.4], [-1.66, -1.62, 32.0], [-6.87, 2.73, 33.89], [-3.85, 2.16, 31.41], [-3.55, -9.75, 31.31]], "relaxed_positions_A": [[-5.76, -1.62, 8.13], [-7.68, -1.94, 9.42], [-7.68, -3.86, 10.78], [-5.76, -3.84, 12.14], [-5.76, -1.92, 13.49], [-7.68, -1.92, 14.85], [-7.68, -3.84, 16.21], [-5.76, -3.84, 17.56], [-5.76, -1.92, 18.92], [-7.68, -1.92, 20.28], [-7.68, -3.84, 21.64], [-5.76, -3.84, 22.99], [-5.76, -1.92, 24.35], [-7.69, -1.89, 25.75], [-7.69, -3.88, 27.02], [-5.83, -3.76, 28.45], [-6.5, -1.89, 29.79], [-5.77, -0.15, 7.91], [-5.76, -2.18, 6.76], [-5.76, 2.22, 8.13], [-7.68, 1.9, 9.42], [-7.68, -0.02, 10.78], [-5.76, 0.0, 12.14], [-5.76, 1.92, 13.49], [-7.68, 1.92, 14.85], [-7.68, 0.0, 16.21], [-5.76, 0.0, 17.56], [-5.76, 1.92, 18.92], [-7.68, 1.92, 20.28], [-7.68, 0.0, 21.64], [-5.76, 0.0, 22.99], [-5.76, 1.92, 24.35], [-7.68, 1.95, 25.68], [-7.7, 0.1, 27.08], [-5.78, -0.07, 28.45], [-5.0, 1.9, 29.45], [-5.77, 3.69, 7.91], [-5.76, 1.66, 6.76], [-9.6, -5.46, 8.13], [-7.68, 5.74, 9.42], [-7.68, 3.82, 10.78], [-5.76, 3.84, 12.14], [-5.76, 5.76, 13.49], [-7.68, 5.76, 14.85], [-7.68, 3.84, 16.21], [-5.76, 3.84, 17.56], [-9.6, -5.76, 18.92], [-7.68, 5.76, 20.28], [-7.68, 3.84, 21.64], [-5.76, 3.84, 22.99], [-5.76, 5.76, 24.35], [-7.69, 5.74, 25.77], [-7.72, 3.77, 27.15], [-5.76, 3.9, 28.48], [-6.38, 5.85, 29.67], [-9.61, -3.99, 7.91], [-5.76, 5.5, 6.76], [-1.92, -5.46, 8.13], [-3.84, -5.79, 9.42], [-3.84, -7.7, 10.78], [-9.6, 0.0, 12.14], [-1.92, -5.76, 13.49], [-3.84, -5.76, 14.85], [-3.84, -7.68, 16.21], [-9.6, 0.0, 17.56], [-9.6, 1.92, 18.92], [-3.84, -5.76, 20.28], [-3.84, -7.68, 21.64], [-9.6, 0.0, 22.99], [-1.92, -5.76, 24.35], [-3.84, -5.74, 25.78], [-3.84, -7.76, 27.02], [-9.64, 0.05, 28.43], [-2.83, -5.81, 29.74], [-1.93, -3.99, 7.91], [-9.6, 1.66, 6.76], [-1.92, -1.62, 8.13], [-3.84, -1.94, 9.42], [-3.84, -3.86, 10.78], [-1.92, -3.84, 12.14], [-1.92, -1.92, 13.49], [-3.84, -1.92, 14.85], [-3.84, -3.84, 16.21], [-1.92, -3.84, 17.56], [-1.92, -1.92, 18.92], [-3.84, -1.92, 20.28], [-3.84, -3.84, 21.64], [-1.92, -3.84, 22.99], [-1.92, -1.92, 24.35], [-3.84, -1.95, 25.67], [-3.83, -3.76, 27.15], [-1.93, -3.85, 28.62], [-1.15, -1.94, 29.84], [-1.93, -0.15, 7.91], [-1.92, -2.18, 6.76], [-5.76, -9.3, 8.13], [-3.84, 1.9, 9.42], [-3.84, -0.02, 10.78], [-1.92, 0.0, 12.14], [-1.92, 1.92, 13.49], [-3.84, 1.92, 14.85], [-3.84, 0.0, 16.21], [-1.92, 0.0, 17.56], [-5.76, -9.6, 18.92], [-3.84, 1.92, 20.28], [-3.84, 0.0, 21.64], [-1.92, 0.0, 22.99], [-1.92, 1.92, 24.35], [-3.85, 1.88, 25.77], [-3.84, -0.13, 27.1], [-1.9, -0.11, 28.48], [-2.65, 1.88, 29.45], [-5.77, -7.83, 7.91], [-1.92, 1.66, 6.76], [-5.76, -5.46, 8.13], [-7.68, -5.79, 9.42], [-3.84, 3.82, 10.78], [-5.76, -7.68, 12.14], [-5.76, -5.76, 13.49], [-7.68, -5.76, 14.85], [-3.84, 3.84, 16.21], [-5.76, -7.68, 17.56], [-5.76, -5.76, 18.92], [-7.68, -5.76, 20.28], [-7.68, -7.68, 21.64], [-5.76, -7.68, 22.99], [-5.76, -5.76, 24.35], [-7.68, -5.76, 25.65], [-7.72, -7.62, 27.03], [-5.78, -7.7, 28.34], [-5.23, -5.77, 29.5], [-5.77, -3.99, 7.91], [-5.76, -6.02, 6.76], [-9.6, -1.62, 8.13], [-3.84, -9.63, 9.42], [-7.68, 7.66, 10.78], [-9.6, -3.84, 12.14], [-9.6, -1.92, 13.49], [-3.84, -9.6, 14.85], [0.0, 0.0, 16.21], [-9.6, -3.84, 17.56], [-9.6, -1.92, 18.92], [-3.84, -9.6, 20.28], [-11.52, -3.84, 21.64], [-9.6, -3.84, 22.99], [-9.6, -1.92, 24.35], [-3.85, -9.61, 25.64], [-3.88, -11.46, 27.04], [-9.62, -3.81, 28.35], [-8.96, -1.9, 29.56], [-9.61, -0.15, 7.91], [-9.6, -2.18, 6.76], [-10.66, -1.97, 53.79], [-7.55, -2.75, 53.25], [-6.44, -1.31, 51.27], [-2.29, -5.39, 51.24], [-5.01, -5.06, 51.22], [-10.11, -0.37, 51.17], [-7.55, -2.7, 49.22], [-8.19, 0.5, 48.31], [-10.75, -2.06, 48.31], [-3.71, -6.54, 47.47], [-2.43, -5.27, 45.44], [-6.27, -1.41, 45.44], [-8.97, -1.3, 45.44], [-6.14, -4.11, 45.44], [-3.71, -6.54, 43.41], [-10.75, -2.06, 42.57], [-8.19, 0.5, 42.57], [-7.55, -2.7, 41.73], [-6.27, -1.43, 39.7], [-2.43, -5.25, 39.7], [-5.13, -5.14, 39.7], [-9.98, -0.27, 39.7], [-7.55, -2.7, 37.67], [-7.62, 0.36, 36.2], [-10.73, -2.05, 36.94], [-3.2, -6.57, 36.18], [-2.34, -4.21, 34.27], [-5.77, -1.79, 32.39], [-8.22, -1.05, 33.57], [-5.37, -4.16, 33.57], [-2.74, -6.33, 31.96], [-7.54, 1.13, 31.47], [-5.54, 3.15, 53.79], [-6.27, -9.16, 53.25], [-5.16, -7.72, 51.27], [-8.69, -4.11, 51.24], [-11.41, -3.78, 51.22], [-8.83, -6.77, 51.17], [-6.27, -9.1, 49.22], [-6.91, -5.9, 48.31], [-5.63, 3.06, 48.31], [-10.11, -5.26, 47.47], [-8.83, -3.99, 45.44], [-4.99, -7.81, 45.44], [-7.69, -7.7, 45.44], [-4.86, -10.51, 45.44], [-10.11, -5.26, 43.41], [-5.63, 3.06, 42.57], [-6.91, -5.9, 42.57], [-6.27, -9.1, 41.73], [-4.99, -7.83, 39.7], [-8.83, -3.97, 39.7], [-11.53, -3.86, 39.7], [-8.7, -6.67, 39.7], [-6.27, -9.1, 37.67], [-6.93, -6.05, 37.04], [-5.86, 3.22, 36.76], [-10.63, -5.49, 35.92], [-8.19, -3.8, 34.75], [-4.63, -7.66, 34.38], [-7.24, -7.19, 33.98], [-4.45, -10.14, 33.45], [-9.26, -5.12, 31.67], [-6.36, -5.92, 31.81], [-4.26, -3.25, 53.79], [-8.83, 3.65, 53.25], [-7.72, 5.09, 51.27], [-3.57, 1.01, 51.24], [-6.29, 1.34, 51.22], [-3.71, -1.65, 51.17], [-8.83, 3.7, 49.22], [-1.79, -0.78, 48.31], [-4.35, -3.34, 48.31], [-4.99, -0.14, 47.47], [-3.71, 1.13, 45.44], [-7.55, 4.99, 45.44], [-2.57, -2.58, 45.44], [-7.42, 2.29, 45.44], [-4.99, -0.14, 43.41], [-4.35, -3.34, 42.57], [-1.79, -0.78, 42.57], [-8.83, 3.7, 41.73], [-7.55, 4.97, 39.7], [-3.71, 1.15, 39.7], [-6.41, 1.26, 39.7], [-3.58, -1.55, 39.7], [-8.83, 3.7, 37.67], [-1.91, -0.96, 36.82], [-4.52, -3.46, 36.83], [-4.81, -0.98, 34.77], [-3.42, 1.43, 34.76], [-7.11, 5.13, 33.45], [-1.72, -1.81, 32.03], [-6.77, 2.53, 33.8], [-3.82, 1.86, 31.44], [-2.45, -9.52, 31.86]], "largest_force_eV_per_A": 0.046}, "notes_on_the_results": {"warnings": ["Alone, the slab of Si has states deep in its gap, as a face that isn't fully reconstructed does. Its bare levels, the dipole and the work may therefore be far from a real surface's, and so may the line-up where the crystals hardly bond.", "TlSe's bare levels, and so the dipole, are those of its partly filled plane, and may be far from a real surface's. So may the line-up, where the crystals hardly bond.", "The joined cell has rearranged, moving an atom of Tl in TlSe by 4.3 Å, and another search could end elsewhere.", "The crystals have begun to react or mix, and the values include that. These atoms have lost at least half of their shortest bonds to their own crystal, and are bonded to the other: 1 Se of TlSe (from Tl to Si)."]}, "run_times": ["structure search with the learned potential PET-MAD and D3 (248 atoms): 642 s on 16 vCPUs (AMD EPYC).", "r²SCAN+rVV10 potentials and edges of a bulk crystal in our DFT code, 2 runs (2 to 8 atoms): 5 to 18 s each on 16 vCPUs (Intel Xeon).", "HSE06 band edges of a bulk crystal in our DFT code, 2 runs (2 to 8 atoms): 6 to 10 s each on 16 vCPUs (AMD EPYC, Intel Xeon).", "r²SCAN+rVV10 relaxation of a slab in our DFT code, 4 runs (96 to 248 atoms): 182 to 3,449 s each on 16 vCPUs (AMD EPYC).", "r²SCAN+rVV10 single point of a slab in our DFT code, 3 runs (96 to 248 atoms): 51 to 309 s each on 16 vCPUs (AMD EPYC)."]}